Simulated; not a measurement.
{"property": "nucleation of a metal on a surface: a small cluster, flat against heaped", "metal": "Re", "atoms": 5, "substrate": "α-cristobalite SiO₂(101) with 4.9 single silanols per nm²", "series": ["Re clusters on α-cristobalite SiO₂(101) with 4.9 single silanols per nm², by the number of atoms", "Clusters of 5 atoms on α-cristobalite SiO₂(101) with 4.9 single silanols per nm², by the metal", "Clusters of 5 Re atoms, by the substrate"], "slab": "The slab was cut from the bulk crystal, with two sheets of tetrahedra. Its lowest layers are held at the bulk's places, and their cut bonds are capped with H. Its top was annealed with the learned potential PET-MAD-S 1.6, and r²SCAN+rVV10 then chose among several forms. Its cell has 112 atoms.", "method": "Plane-wave PAW DFT, with a dipole correction, a 2×2 k-mesh and 0.03 eV of Gaussian smearing, from which the energies are extrapolated to none. r²SCAN+rVV10 (cutoff 570 eV) chose the structures. PBEsol (510 eV) and rev-vdW-DF2 (510 eV) relaxed those again wherever they give a value, with no wider search. All are on r²SCAN+rVV10's lattice. In the DFT code each final energy had a search for lower electronic states with collinear spins, which doesn't try every magnetic order. There is no spin–orbit, zero-point or thermal term, and no vibrations were calculated. The free atom is in each method's lowest state, which needn't be the real atom's.", "search": "The learned potentials PET-MAD-S v1.6.0 and PET-OMat-S v1.0.0 (with D3) and a third one relaxed 522 random, grown and altered starts, and any that split or came within 4.3 Å of its periodic image was dropped. r²SCAN+rVV10 at 450 eV on a 1×1 k-mesh shifted off Γ began to relax 16 of their low structures, and went on with 6, of which 3 had the full settings. A potential also chose some of the relaxations' steps, but every structure here ends on DFT's own forces (at most 0.06 eV/Å, or 0.08 in the other relaxed methods).", "definitions": "A cluster is heaped if an atom sits on top of others, or stands over 1.2 Å above one and clearly further from the slab, so an upright one counts. Any other is called flat, and can be tilted, puckered or even three-dimensional. Either may be a saddle. One under which a bond of the slab has parted counts apart, as reacted. Reactions, alloying and defects weren't searched for. But for their difference, the energies are of the lower of flat and heaped, and a positive binding is a gain.", "known_errors": "This method missed our own marks against measurements. In r²SCAN+rVV10, dimers' binding on metals had a median error of 47% (0.09 eV; always guessing the measured median gives 34%), too strong in 6 of 14, with the right sign in 10 of 11 changes over 0.1 eV. Lone atoms' binding, nearly all on metals, had a median error of 26% (0.53 eV; always guessing the measured median gives 15%), too strong in 21 of 26, with the right sign in 48 of 62 changes over 0.1 eV. Whether the flat cluster of six is the lower gave the observed wetting in 50 of 59 pairs, and wrongly said 'wets' in 9 and 'does not wet' in 0, while guessing that metals alone are wetted gets 50. No nitride, silica or passivated face was among these. A search of twice the effort from another seed, on 25 random pairs of this sort, ended over 0.1 eV lower for 8 of 129 structures and as much higher for 1 (by at most 1.2 eV, or 11% of that one's binding against free atoms). It found 6 forms that the first hadn't, and missed 3. With a denser mesh (and a metal one layer thicker) or a wider sheet, the binding per atom of 12 clusters of four against free atoms moved by at most 0.09 eV (2%). Heaped less flat moved by at most 0.11 eV (10% of its mean size), but for one case whose new search missed the lowest heap, by 2.0 eV.", "doubts": ["Some of these results are doubtful; see the notes after them."], "energies_eV": {"binding per atom, against lone adatoms": {"r²SCAN+rVV10": 3.45, "PBEsol": 4.33, "rev-vdW-DF2": 3.91}, "binding of the last atom, against a lone adatom": {"r²SCAN+rVV10": 4.66, "PBEsol": 5.46, "rev-vdW-DF2": 4.98}, "energy per atom over the bulk metal": {"r²SCAN+rVV10": 4.08, "PBEsol": 4.11, "rev-vdW-DF2": 3.91}, "binding per atom, against free atoms": {"r²SCAN+rVV10": 3.88, "PBEsol": 4.68, "rev-vdW-DF2": 4.17}, "binding against two clusters, of 3 and 2 atoms": {"r²SCAN+rVV10": 6.21, "PBEsol": 6.31, "rev-vdW-DF2": 5.9}}, "agreement_on_the_sign": {"binding per atom, against lone adatoms": "all 3 methods agree"}, "forms_not_found": {"flat": "Of the flat structures that r²SCAN+rVV10 followed, 1 reacted with the surface."}, "reacted_over_the_lowest_intact_in_r²SCAN+rVV10_eV": -2.2, "structures_in_r²SCAN+rVV10": {"surface_cell_ang": [[12.86, 0.0], [-2.05, 12.69]], "heaped": {"shape": "three-dimensional", "raised_atoms": 2, "distances_between_neighbours_ang": [2.28, 2.32, 2.32, 2.39, 2.4, 2.45, 2.48, 2.52, 3.27, 3.31], "each_atom's_nearest_in_the_slab_ang": ["H 3.41", "O 2.20", "O 4.15", "O 2.25", "O 2.44, O 2.61"], "heights_over_the_clean_slab's_highest_atom_but_H_ang": [3.19, 1.25, 3.14, 1.11, 1.13], "largest_move_of_a_slab_atom_but_H_ang": 0.85, "bader_charge_e": 0.09, "atoms'_Hirshfeld_moments_muB": [0.9, 1.3, 0.5, 0.2, 0.0], "moment_of_the_cell_muB": 3.0, "highest_filled_and_lowest_empty_level_on_the_mesh_from_the_vacuum_eV": [-3.28, -2.7], "binding_within_the_cluster_lifted_off_and_frozen_eV": 16.82, "binding_of_that_frozen_cluster_to_the_slab_eV": 2.57, "distance_to_its_periodic_image_ang": 10.4, "atoms_from_its_middle_ang": ["Re 0.97 0.59 1.22", "Re -0.39 1.21 -0.72", "Re -1.19 -0.23 1.18", "Re 1.42 -0.34 -0.85", "Re -0.81 -1.23 -0.83"], "nearest_slab_atoms_ang": ["O -0.78 2.62 -2.36", "O 3.16 -0.82 -2.19", "O -2.19 -3.02 -1.73", "O -1.12 -1.64 -3.39", "H 2.21 2.29 -1.46", "H -0.72 3.58 -2.24", "H 4.06 -0.61 -1.88", "H -2.80 -3.57 -1.23", "Si -2.34 -2.68 -3.33", "Si -0.87 1.96 -3.89"]}, "reacted": {"shape": "three-dimensional", "distances_between_neighbours_ang": [2.21, 2.25, 2.28, 2.32, 2.33, 2.66, 2.8, 2.84, 3.27], "each_atom's_nearest_in_the_slab_ang": ["H 1.73, O 2.42", "H 3.43", "O 1.97", "O 2.31, O 2.50", "O 3.68"], "heights_over_the_clean_slab's_highest_atom_but_H_ang": [1.3, 2.99, 1.14, 1.11, 1.52], "slab_bonds_parted": {"H–O": 1}, "largest_move_of_a_slab_atom_but_H_ang": 0.57, "bader_charge_e": 1.12, "atoms'_Hirshfeld_moments_muB": [0.0, 1.1, -0.5, -0.3, 0.6], "moment_of_the_cell_muB": 1.0, "highest_filled_and_lowest_empty_level_on_the_mesh_from_the_vacuum_eV": [-4.19, -3.48], "distance_to_its_periodic_image_ang": 9.4, "atoms_from_its_middle_ang": ["Re 1.74 0.12 -0.32", "Re 0.38 -0.48 1.38", "Re 0.08 1.67 -0.47", "Re -0.49 -1.55 -0.50", "Re -1.72 0.24 -0.09"], "nearest_slab_atoms_ang": ["H 3.23 0.91 0.07", "O -0.02 2.85 -2.04", "O -1.63 -3.29 -1.50", "O 3.46 -0.64 -1.84", "O -0.45 -1.71 -2.99", "H 3.21 2.38 -1.00", "H 4.27 -0.30 -1.43", "Si -0.15 2.08 -3.46", "H -1.73 -4.23 -1.30", "Si -1.72 -2.73 -3.05", "O 0.70 0.69 -3.58"]}}, "lone_adatom": {"binding_against_the_free_atom_eV": {"r²SCAN+rVV10": 0.43, "PBEsol": 0.35, "rev-vdW-DF2": 0.26}, "in_r²SCAN+rVV10": {"each_atom's_nearest_in_the_slab_ang": ["O 2.49, H 2.60, H 2.61"], "heights_over_the_clean_slab's_highest_atom_but_H_ang": [1.24], "largest_move_of_a_slab_atom_but_H_ang": 0.41, "bader_charge_e": 0.15, "atoms'_Hirshfeld_moments_muB": [4.9], "moment_of_the_cell_muB": 5.0, "highest_filled_and_lowest_empty_level_on_the_mesh_from_the_vacuum_eV": [-4.85, -2.84]}}, "free_atom's_unpaired_electrons": {"r²SCAN+rVV10": 5.0, "PBEsol": 5.0, "rev-vdW-DF2": 5.0, "HSE06+D3(BJ)": 5.0}, "bulk_metal_cohesive_energy_eV": {"r²SCAN+rVV10": 7.96, "PBEsol": 8.79, "rev-vdW-DF2": 8.08}, "clean_slab_in_r²SCAN+rVV10": {"band_edges_from_the_vacuum_on_a_2x2_mesh_through_Gamma_eV": [-8.31, -1.59]}, "other_runs": "Those of the lone adatom, the clean slab and the other references are in this pair's record of two atoms, and each smaller cluster's in its own.", "notes_on_the_results": {"doubts": ["Under the flat cluster of 4, a slab atom over 4.5 Å away moved by 1.5 Å, so its energy may include a change of the surface itself.", "Under the heaped cluster of 4, a slab atom over 4.5 Å away moved by 1.5 Å, so its energy may include a change of the surface itself.", "Under the heaped cluster, a slab atom over 4.5 Å away moved by 1.5 Å, so its energy may include a change of the surface itself.", "With 1, 2, 3, 4 and 5 Re a reacted structure lies lower in r²SCAN+rVV10, so the intact ones that the energies use are only metastable."]}, "run_times": ["relaxations with a learned potential, and not DFT, 4 runs (117 atoms): 3 to 40 s each on one shared H100.", "search for a cluster's structures on the learned potential PET-MAD-S v1.6.0 (117 atoms): 1,294 s on 8 vCPUs (AMD EPYC).", "search for a cluster's structures on the learned potential PET-OMat-S v1.0.0 (117 atoms): 1,652 s on 8 vCPUs (AMD EPYC).", "r²SCAN+rVV10 points of a first look at a cluster (first steps chosen on PET-OMat-S v1.0.0, corrected to them), in the DFT code, 5 runs (117 atoms): 498 to 998 s each on 8 vCPUs (AMD EPYC, AMD EPYC 9755, Intel Xeon).", "r²SCAN+rVV10 points of a first look at a cluster, in the DFT code, 6 runs (117 atoms): 597 to 1,418 s each on 8 vCPUs (AMD EPYC, Intel Xeon).", "r²SCAN+rVV10 points of a first look at a cluster (first steps chosen on PET-MAD-S v1.6.0, corrected to them), in the DFT code, 5 runs (117 atoms): 342 to 912 s each on 8 vCPUs (AMD EPYC, AMD EPYC 9755, Intel Xeon).", "r²SCAN+rVV10 points that relax a cluster (first steps chosen on PET-OMat-S v1.0.0, corrected to them), in the DFT code (117 atoms): 1,534 s on 8 vCPUs (Intel Xeon).", "r²SCAN+rVV10 points that relax a cluster, in the DFT code, 3 runs (117 atoms): 378 to 2,328 s each on 8 vCPUs (Intel Xeon).", "r²SCAN+rVV10 points that relax a cluster (first steps chosen on PET-MAD-S v1.6.0, corrected to them), in the DFT code, 2 runs (117 atoms): 520 to 914 s each on 8 vCPUs (Intel Xeon).", "r²SCAN+rVV10 points that relax a cluster, with the search for lower states, in the DFT code, 3 runs (117 atoms): 513 to 1,761 s each on 16 vCPUs (AMD EPYC, Intel Xeon).", "PBEsol points that relax a cluster, with the search for lower states, in the DFT code (117 atoms): 327 s on 16 vCPUs (Intel Xeon).", "rev-vdW-DF2 points that relax a cluster, with the search for lower states, in the DFT code (117 atoms): 362 s on 16 vCPUs (AMD EPYC).", "r²SCAN+rVV10 single points of a cluster lifted off its slab, with the search for lower states, in the DFT code (5 atoms): 355 s on 8 vCPUs (Intel Xeon)."]}